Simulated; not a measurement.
{"formula": "Y7Pd2Zn", "space_group": "P4/mbm", "property": "plasma frequency and Fermi velocity", "method": {"name": "r²SCAN", "program": "The DFT code and BoltzTraP2 26.3.1", "known_error": "In our tests on 28 metals, its plasma frequencies missed the measured ones by 13% in the median and were mostly too high, most of all in the magnets Fe and FeSn, at 1.7 and 2.6 times the measured."}, "notes": ["BoltzTraP2 interpolated the bands from 300 irreducible k-points. The sums over the Fermi surface are at 300 K, without spin–orbit coupling. The plasma frequency is Drude's, unscreened. All electrons are taken to have one mean free path λ, which isn't calculated. Correlations that make electrons heavier are left out.", "These are the figures of the magnetic order that is given, and can change much with that order."], "caution": "The crystal's structure or ground state is in some doubt; see the notes after the results.", "values": {"plasma_frequency_eV": 1.97, "rms_fermi_velocity_1e5_m_per_s": 1.87, "resistivity_times_mean_free_path_1e-16_ohm_m2": 26.1, "lowest_plasma_frequency_eV": 1.61, "highest_plasma_frequency_eV": 2.55, "resistivity_times_mean_free_path_along_best_axis_1e-16_ohm_m2": 17.2, "resistivity_times_mean_free_path_along_worst_axis_1e-16_ohm_m2": 35.3, "spin_polarisation_of_current_percent": -21}, "structure": {"cell": {"a": 12.046, "c": 3.709}, "sites": [["Y", "2c", 0, 0.5, 0.5], ["Y", "4g", 0.185, 0.685, 0], ["Y", "8j", 0.0554, 0.1992, 0.5], ["Pd", "4g", 0.3694, 0.8694, 0], ["Zn", "2a", 0, 0, 0]], "relaxed_in": "r²SCAN", "starting_structure": "a guess, made by putting other elements into another crystal's structure, and relaxing or resizing it with learned potentials"}, "ground_state": {"method": "r²SCAN", "program": "dft", "energy_above_hull_meV_per_atom": 6, "magnetic_order": "ferromagnetic", "kind_of_order_is_decided_in_this_method": false}, "notes_on_the_results": {"notes": ["The plasma frequency is 1.61 eV in the ab plane and 2.55 along c, with a root mean square of 1.97.", "The resistivity times λ is 35.3 × 10⁻¹⁶ Ω m² in the ab plane and 17.2 along c, with a harmonic mean of 26.1.", "The mean plasma frequency is 1.24 eV for the majority spin and 1.54 eV for the minority spin, which add in squares. In these sums the two spins have 0.66 and 0.49 states per eV and atom, with root-mean-square velocities of 1.54 and 2.24 × 10⁵ m/s. With one relaxation time, the current's spin polarisation is 21%, in favour of the minority spin.", "The remaining notes are on the crystal's structure and ground state.", "The magnetic order is undecided, since the lowest states are too close to rank with confidence. DFT often gives a metal weak moments that the real one lacks, so this one's may not be real."]}, "run_times": {"this_property": ["r²SCAN single point with band energies, 7 runs (20 atoms, 162 k-points, spin-polarised): from 82 s (bands at 27 k-points) to 4.6 min (bands at 320 k-points) on 16 vCPUs (AMD EPYC), summing to 19 min.", "BoltzTraP2, band interpolation and Boltzmann transport, 4 runs (20 atoms): from 7 s (37 bands, 27 irreducible k-points) to 11 s (38 bands, 300 irreducible k-points) on 4 vCPUs (AMD EPYC), summing to 32 s.", "Together these used 5.0 vCPU-hours."]}}